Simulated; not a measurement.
{"formula": "Ba4MgIr3O12", "space_group": "R-3m", "property": "Bader charges", "method": {"name": "r²SCAN, with Bader's analysis of the density", "program": "our DFT code", "known_error": "In our tests on over 100 crystals, our DFT code's and VASP's mean charges of an element differed by 0.01 e in the median, and by about 0.3 e at most, in perchlorates, where our DFT code's match a calculation with all the electrons."}, "notes": ["Sites are numbered by element in the order of the structure's list, and are given only where an element's atoms differ by 0.05 e or more.", "A Bader charge is not an oxidation state: in a salt it's usually smaller, and in an alloy it also counts how the atoms share the space.", "Our own script averages the atoms' charges, and gives any maximum of the density on a bond between two like atoms of a non-metal or metalloid to those atoms.", "Electrons between the atoms, as in an electride, count as an atom's unless the density has a maximum there.", "The values leave out spin–orbit coupling.", "The remaining notes are on the crystal's structure and ground state.", "Without a U, r²SCAN can turn an insulating oxide or halide with moments into a metal.", "The magnetic orders were compared without spin–orbit coupling, which is strong on Ir, and can change which is lowest.", "r²SCAN can give a metal moments that are too large, or that the real one lacks, and can choose the wrong order."], "caution": "The crystal's structure or ground state is in some doubt; see the notes after the results.", "values": {"mean_charges_e": {"Ba": 1.62, "Mg": 1.78, "Ir": 1.8, "O": -1.14}, "charges_of_unlike_sites_e": {"Ir1": 1.6, "Ir2": 1.9, "O1": -1.08, "O2": -1.2}, "mean_basin_volumes_Å3": {"Ba": 22.1, "Mg": 4.6, "Ir": 11.2, "O": 12.6}}, "structure": {"cell": {"a": 5.772, "c": 28.816}, "sites": [["Ba", "6c", 0, 0, 0.1242], ["Ba", "6c", 0, 0, 0.2905], ["Mg", "3a", 0, 0, 0], ["Ir", "3b", 0, 0, 0.5], ["Ir", "6c", 0, 0, 0.4111], ["O", "18h", 0.1569, 0.8431, 0.4559], ["O", "18h", 0.1617, 0.8383, 0.6257]], "relaxed_in": "r²SCAN", "starting_structure": "a guess, made by putting other elements into another crystal's structure, and relaxing or resizing it with learned potentials"}, "ground_state": {"method": "r²SCAN", "program": "our DFT code", "energy_above_hull_meV_per_atom": 0, "magnetic_order": "antiferromagnetic"}, "notes_on_the_results": {"notes": ["The remaining notes are on the crystal's structure and ground state.", "The Ir ions lie on a symmetry axis and, by a rough count from the net moment, may have their d level partly filled. Uniform strains that split it led to no clearly lower state, but no run started from a Jahn–Teller distortion that alternates from ion to ion. So r²SCAN could have missed a gap that needs such a distortion, or an order of the orbitals or charges."]}, "run_times": {"this_property": ["Our DFT code, r²SCAN single point with Bader charges (20 atoms, 392 k-points, spin-polarised): 77 s on 16 vCPUs (AMD EPYC)."]}}